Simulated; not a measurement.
{"formula": "ZnGaCr4S8", "space_group": "F-43m", "property": "magnetocrystalline anisotropy and orbital moments", "method": {"name": "r²SCAN with spin–orbit coupling, by second variation with a local stand-in for r²SCAN's exchange–correlation kernel in the spins' response", "program": "dft", "known_error": "We haven't tested its orbital moments against measurements."}, "notes": ["Orbital moments are means over a site's atoms, within atomic spheres, in second variation, and positive where parallel to the atom's spin.", "The finest k-mesh has 216 points, with 142 empty bands and a smearing of 0.1 eV.", "An element's sites are numbered as they come in the structure.", "The remaining notes are on the crystal's structure and ground state.", "Without a U, r²SCAN can turn an insulating sulfide or selenide with moments into a metal, as r²SCAN did GaV₄S₈ in our tests, though most such metals had no gap in HSE06 either.", "r²SCAN can give a metal moments that are too large, or that the real one lacks, and can choose the wrong order."], "structure": {"cell": {"a": 10.022}, "sites": [["Zn", "4a", 0, 0, 0], ["Ga", "4c", 0.25, 0.25, 0.25], ["Cr", "16e", 0.6268, 0.6268, 0.6268], ["S", "16e", 0.3837, 0.3837, 0.3837], ["S", "16e", 0.866, 0.866, 0.866]], "relaxed_in": "r²SCAN", "starting_structure": "a guess, made by putting other elements into another crystal's structure, and relaxing or resizing it with learned potentials"}, "values": {"anisotropy_constant_MJ_per_m3": null, "spin_magnetisation_T": 0.57, "orbital_moments_μB": {"spins along a": {"Cr": -0.019}}}, "ground_state": {"method": "r²SCAN", "program": "dft", "energy_above_hull_meV_per_atom": 17, "magnetic_order": "ferromagnetic"}, "notes_on_the_results": {"notes": ["Spin–orbit coupling is added to the collinear state by second variation. In r²SCAN the spin moments within atomic spheres are Cr 2.85, S1 −0.05, S2 −0.06 μB.", "The crystal and its order are cubic, so to second order in the coupling no direction is favoured. The fourth-order constant that is left isn't calculated. In a metal it is usually some hundredths of a MJ/m³, but can be much more where an atom has a large orbital moment.", "The remaining notes are on the crystal's structure and ground state.", "The ground state's Fermi level lies about 1.3 eV above a gap of about 0.4 eV, with 1 electron between them for every 14 atoms."]}, "run_times": {"this_property": ["r²SCAN single point with force-theorem magnetic anisotropy (14 atoms, 6×6×6 k-mesh, spin-polarised): 40 s on 16 vCPUs (AMD EPYC)."]}}